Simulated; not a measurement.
{"formula": "La(BF4)3", "space_group": "P6_3/m", "property": "elastic stiffness", "method": {"name": "r²SCAN, from the stresses under strains of about 1% with the atoms relaxed, at 0 K", "program": "dft", "known_error": "In our tests of r²SCAN on semiconductors and insulators without moments, the bulk modulus was typically 6% from the measured one (167 crystals), and the shear modulus 4%, mostly too high (57)."}, "notes": ["The constants are the independent ones, in Voigt's notation, with x along a and y in the plane of a and b.", "The first three moduli are a polycrystal's, as Hill's means of Reuss's and Voigt's bounds, and they give the sound speeds and the Debye temperature. The hydrostatic bulk modulus is a single crystal's, in the limit of zero pressure. The minimum conductivity is Cahill's estimate of what vibrations alone would carry in the same solid fully disordered, at high temperature, and isn't the crystal's.", "An elastically stable crystal can still have unstable vibrations.", "The remaining notes are on the crystal's structure and ground state.", "The gap of a halide in r²SCAN is typically 25 to 35% too narrow, by our tests."], "caution": "Some of these results are doubtful; see the notes after them.", "structure": {"cell": {"a": 9.113, "c": 5.895}, "sites": [["La", "2c", "1/3", "2/3", 0.25], ["B", "6h", 0.3846, 0.0935, 0.25], ["F", "6h", 0.0243, 0.4698, 0.25], ["F", "6h", 0.2161, 0.0152, 0.25], ["F", "12i", 0.1996, 0.7421, 0.5563]], "relaxed_in": "r²SCAN", "starting_structure": "a guess, made by putting other elements into another crystal's structure, and relaxing or resizing it with learned potentials"}, "values": {"bulk_modulus_GPa": 20.4, "shear_modulus_GPa": 10.1, "young_modulus_GPa": 26.0, "poisson_ratio": 0.29, "elastically_stable": true, "elastic_constants_GPa": {"C11": 21.7, "C12": 12.7, "C13": 18.0, "C33": 72.4, "C44": 17.5}, "density_g_per_cm3": 3.13, "hydrostatic_bulk_modulus_GPa": 17.2, "bulk_modulus_bounds_GPa": [17.2, 23.7], "shear_modulus_bounds_GPa": [7.9, 12.4], "universal_anisotropy_index": 3.3, "bulk_over_shear_modulus": 2.02, "young_moduli_along_x_y_z_GPa": [13.3, 13.3, 53.6], "linear_compressibilities_along_x_y_z_per_TPa": [29.5, 29.5, -0.87], "longitudinal_sound_speed_km_per_s": 3.29, "transverse_sound_speed_km_per_s": 1.8, "mean_sound_speed_km_per_s": 2.01, "debye_temperature_K": 252, "minimum_lattice_thermal_conductivity_W_per_m_K": 0.68}, "ground_state": {"method": "r²SCAN", "program": "dft", "energy_above_hull_meV_per_atom": 0, "magnetic_order": "none"}, "notes_on_the_results": {"notes": ["The crystal is so anisotropic that its polycrystal's moduli are only a rough guide."]}, "run_times": {"this_property": ["r²SCAN relaxation in a fixed cell for the elastic constants, 5 runs (32 atoms, 80 k-points): from 14 s to 42 s (both of those: 5 steps) on 16 vCPUs (AMD EPYC), summing to 2.1 min."]}}